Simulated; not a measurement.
{"formula": "Zr5Ru6Ga", "space_group": "Immm", "property": "plasma frequency and Fermi velocity", "method": {"name": "r²SCAN", "program": "The DFT code and BoltzTraP2 26.3.1", "known_error": "In our tests on 28 metals, its plasma frequencies missed the measured ones by 13% in the median and were mostly too high, most of all in the magnets Fe and FeSn, at 1.7 and 2.6 times the measured."}, "notes": ["BoltzTraP2 interpolated the bands from 454 irreducible k-points. The sums over the Fermi surface are at 300 K, without spin–orbit coupling. The plasma frequency is Drude's, unscreened. All electrons are taken to have one mean free path λ, which isn't calculated. Correlations that make electrons heavier are left out."], "values": {"plasma_frequency_eV": 3.64, "rms_fermi_velocity_1e5_m_per_s": 6.36, "resistivity_times_mean_free_path_1e-16_ohm_m2": 24.7, "lowest_plasma_frequency_eV": 3.39, "highest_plasma_frequency_eV": 3.9, "resistivity_times_mean_free_path_along_best_axis_1e-16_ohm_m2": 21.5, "resistivity_times_mean_free_path_along_worst_axis_1e-16_ohm_m2": 28.3}, "structure": {"cell": {"a": 4.541, "b": 6.46, "c": 13.654}, "sites": [["Zr", "2a", 0, 0, 0], ["Zr", "4i", 0, 0, 0.3431], ["Zr", "4j", 0.5, 0, 0.1695], ["Ru", "4h", 0, 0.254, 0.5], ["Ru", "8l", 0, 0.2495, 0.1666], ["Ga", "2d", 0.5, 0, 0.5]], "relaxed_in": "r²SCAN", "starting_structure": "a guess, made by putting other elements into another crystal's structure, and relaxing or resizing it with learned potentials"}, "ground_state": {"method": "r²SCAN", "program": "dft", "energy_above_hull_meV_per_atom": 0, "magnetic_order": "none"}, "notes_on_the_results": {"notes": ["The plasma frequency is 3.90 eV along b, 3.61 along a and 3.39 along c, with a root mean square of 3.64. On their own k-mesh, these sums have 0.21 states per eV and atom at the Fermi level.", "The resistivity times λ is 21.5 × 10⁻¹⁶ Ω m² along b, 25.3 along a and 28.3 along c, with a harmonic mean of 24.7."]}, "run_times": {"this_property": ["r²SCAN single point with band energies, 5 runs (12 atoms, 240 k-points): from 11 s (bands at 77 k-points) to 27 s (bands at 320 k-points) on 16 vCPUs (AMD EPYC), summing to 90 s.", "BoltzTraP2, band interpolation and Boltzmann transport, 3 runs (12 atoms, 5 bands): from 5 s (77 irreducible k-points) to 7 s (454 irreducible k-points) on 4 vCPUs (AMD EPYC), summing to 18 s.", "Together these used 25 vCPU-minutes."]}}